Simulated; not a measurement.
{"formula": "Ba3Si2P4", "space_group": "C2/c", "property": "orbital make-up of the electronic states", "method": {"name": "r²SCAN+rVV10, with Löwdin's projections of the states", "program": "our DFT code", "known_error": "In our tests on 61 crystals, our DFT code and VASP agreed within 0.05 eV on a centre and 1 point on a share nine times in ten, but another choice of orbitals often changes a share by 10 to 60% of itself, and typically moves a centre by 0.1 eV, or by 0.3 for an early metal's d and 0.7 for a metal's p."}, "notes": ["Our DFT code projects the states on free atoms' orbitals, made orthogonal by Löwdin's method, and our own script averages over energy, so counts and shares are approximate.", "A shell's centre is the mean energy of the middle 80% of its filled states, over all its element's atoms, and its marks are the means around their 10% and 90% points. Its count includes its share of the bonds, so a formally empty shell has one too.", "Energies are from the valence-band top, and states are counted down to −17 eV. A shell may have gaps between its marks, so its centre is a mean and needn't be a level. Weight in a distant band can pull a mark far out, and the centre too.", "The shares of the highest filled and the lowest empty state are means over any states that are degenerate with them. Those within 0.3 eV can differ, since a flatter band nearby can outweigh that state.", "The rest of the states lies in shells that aren't named, such as most elements' outer s, or in no orbital, as between the atoms. Most metals' empty p shells aren't projected on, so their neighbours' counts and shares take in part of that weight.", "The empty d shell of Ba is projected on for the shares, and not for the counts.", "The d shell of Ba is wide enough to take in part of the neighbours' states, so its weight in the filled states can be too high.", "These states are calculated without spin–orbit coupling, which would split Ba 5p."], "caution": "The crystal's structure or ground state is in some doubt; see the notes after the results.", "values": {"filled_shells": {"Ba 5p": {"electrons_per_atom": 6.0, "centre_eV": -13.03, "lower_mark_eV": -13.4, "upper_mark_eV": -12.2}, "Si 3p": {"electrons_per_atom": 2.5, "centre_eV": null, "lower_mark_eV": null, "upper_mark_eV": -1.6}, "P 3p": {"electrons_per_atom": 4.4, "centre_eV": -1.83, "lower_mark_eV": -5.3, "upper_mark_eV": -0.5}}, "shares_within_0.3_eV_of_the_valence_band_top_percent": {"P 3p": 65, "Ba 5d": 13, "Si 3p": 9, "the rest": 13}, "shares_within_0.3_eV_of_the_conduction_band_bottom_percent": {"Ba 5d": 74, "P 3p": 8, "Si 3p": 6, "the rest": 12}, "shares_of_the_highest_filled_state_percent": {"P 3p": 63, "Ba 5d": 14, "Si 3p": 8, "the rest": 16}, "shares_of_the_lowest_empty_state_percent": {"Ba 5d": 75, "Si 3p": 7, "P 3p": 6, "the rest": 12}}, "structure": {"cell": {"a": 9.399, "b": 16.993, "c": 7.53, "beta": 122.49}, "sites": [["Ba", "4e", 0, 0.0559, 0.25], ["Ba", "4e", 0, 0.5641, 0.25], ["Ba", "4e", 0, 0.8068, 0.25], ["Si", "8f", 0.1507, 0.3173, 0.3456], ["P", "8f", 0.2392, 0.4239, 0.256], ["P", "8f", 0.2452, 0.1982, 0.2998]], "relaxed_in": "r²SCAN+rVV10", "starting_structure": "a guess, made by putting other elements into another crystal's structure, and relaxing or resizing it with learned potentials"}, "ground_state": {"method": "r²SCAN+rVV10", "program": "our DFT code", "energy_above_hull_meV_per_atom": 5, "magnetic_order": "none"}, "notes_on_the_results": {"notes": ["Part of Si 3p lies far down, among the s bands, which pull its lower mark down to −10.3 eV, and can pull its centre too, which comes out at −4.70 eV, so neither is given as a value.", "The highest energy at which Ba 5p holds most of the states is −12.71 eV, and the next band begins 0.45 eV above that.", "The remaining notes are on the crystal's structure and ground state.", "At its size, the gap in r²SCAN+rVV10 is typically 20 to 40% too narrow, by our tests, and can be under half the real one."]}, "run_times": {"this_property": ["Our DFT code, r²SCAN+rVV10 single point with density of states, 2 runs (18 atoms, 5×5×5 k-mesh, 9×9×9 k-mesh for the density of states): 66 to 73 s each on 16 vCPUs (AMD EPYC).", "Of these, the runs added for the analysis of the shells (methods run: r²SCAN+rVV10) used 18 vCPU-minutes.", "Of these, the runs added for the analysis of the band edges (methods run: r²SCAN+rVV10) used 19 vCPU-minutes.", "A calculation may also rest on runs that weren't added for it."]}}